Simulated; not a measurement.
{"series": "Covers on the 1.14 nm (110) film of WSi2 (C11b)", "what_changes": "the element on its upper face, at 5.6 atoms per nm²", "about": "These values are gathered from the members' own records, and the series may have further members that aren't given here. A pair of members is compared in the methods that have both. The methods disagree on it if two put it in opposite orders, each by more than any stated margin, and it's otherwise too close to tell if one is within that margin. Signs are counted likewise. A percentage is null where the mean size is within the margin. Agreement between methods doesn't show that they're right.", "quantities": [{"quantity": "the change in the ballistic conductance along [1-1-1], in % of the bare film's", "methods_and_checks": [{"for": ["Cl"], "about": "Plane-wave DFT in VASP, for perfect, free-standing cuts through the crystal, relaxed in r²SCAN, and scaled to each other method's lattice. The cover has one atom in each repeat of the bare film, or 5.6 per nm². It's perfectly ordered, so it changes the bands but scatters nothing. Its atoms lie 4.5 Å apart, in rows that are 3.9 Å apart and run at 60° to [1-1-1] and 60° to [1-10]. PBEsol+SOC has spin–orbit coupling. Sizes are nominal. The ballistic conductance counts the open channels at 300 K, and isn't a resistivity. It hasn't been checked against measurements."}, {"for": ["F", "H", "N", "O"], "about": "Plane-wave DFT in VASP, for perfect, free-standing cuts through the crystal, relaxed in r²SCAN, and scaled to each other method's lattice. The cover has one atom in each repeat of the bare film, or 5.6 per nm². It's perfectly ordered, so it changes the bands but scatters nothing. Its atoms lie 4.5 Å apart, in rows that are 3.9 Å apart and run at 0° to [1-1-1] and 60° to [1-10]. PBEsol+SOC has spin–orbit coupling. Sizes are nominal. The ballistic conductance counts the open channels at 300 K, and isn't a resistivity. It hasn't been checked against measurements."}], "members": [{"member": "Cl", "r²SCAN": 12.0, "PBEsol": 11.0, "RPBE": 16.0, "PBEsol+SOC": 10.0}, {"member": "F", "note": "It has moments in r²SCAN, unlike the bulk in these runs. r²SCAN tends to overestimate a metal's moments, so they may be too large or spurious. The methods differ by over half on the largest moment, which is part of their spread.", "r²SCAN": 6.0, "PBEsol": 10.0, "RPBE": 16.0, "PBEsol+SOC": 8.0}, {"member": "H", "r²SCAN": -2.0, "PBEsol": 0.0, "RPBE": 1.0, "PBEsol+SOC": 2.0}, {"member": "N", "r²SCAN": 1.0, "PBEsol": 0.0, "RPBE": 3.0, "PBEsol+SOC": 2.0}, {"member": "O", "r²SCAN": -12.0, "PBEsol": -10.0, "RPBE": -10.0, "PBEsol+SOC": -13.0}], "agreement": {"margin": 3.0, "all methods": {"on_each_member's_sign": {"agree": 3, "disagree": 0, "too_close_to_tell": 2}, "on_each_pair's_order": {"agree": 8, "disagree": 0, "too_close_to_tell": 2}}, "PBEsol against r²SCAN": {"on_each_member's_sign": {"agree": 3, "disagree": 0, "too_close_to_tell": 2}, "on_each_pair's_order": {"agree": 8, "disagree": 0, "too_close_to_tell": 2}, "mean_difference": 1.2, "mean_absolute_difference_as_percent_of_the_mean_size": 30.3, "mean_absolute_difference_in_changes_between_members_as_percent_of_their_mean_size": 23.2}, "RPBE against r²SCAN": {"on_each_member's_sign": {"agree": 3, "disagree": 0, "too_close_to_tell": 2}, "on_each_pair's_order": {"agree": 8, "disagree": 0, "too_close_to_tell": 2}, "mean_difference": 4.2, "mean_absolute_difference_as_percent_of_the_mean_size": 63.6, "mean_absolute_difference_in_changes_between_members_as_percent_of_their_mean_size": 32.1}, "PBEsol+SOC against r²SCAN": {"on_each_member's_sign": {"agree": 3, "disagree": 0, "too_close_to_tell": 2}, "on_each_pair's_order": {"agree": 8, "disagree": 0, "too_close_to_tell": 2}, "mean_difference": 0.8, "mean_absolute_difference_as_percent_of_the_mean_size": 30.3, "mean_absolute_difference_in_changes_between_members_as_percent_of_their_mean_size": 26.8}}}, {"quantity": "the change in the ballistic conductance along [1-10], in % of the bare film's", "methods_and_checks": [{"for": ["Cl"], "about": "Plane-wave DFT in VASP, for perfect, free-standing cuts through the crystal, relaxed in r²SCAN, and scaled to each other method's lattice. The cover has one atom in each repeat of the bare film, or 5.6 per nm². It's perfectly ordered, so it changes the bands but scatters nothing. Its atoms lie 4.5 Å apart, in rows that are 3.9 Å apart and run at 60° to [1-1-1] and 60° to [1-10]. PBEsol+SOC has spin–orbit coupling. Sizes are nominal. The ballistic conductance counts the open channels at 300 K, and isn't a resistivity. It hasn't been checked against measurements."}, {"for": ["F", "H", "N", "O"], "about": "Plane-wave DFT in VASP, for perfect, free-standing cuts through the crystal, relaxed in r²SCAN, and scaled to each other method's lattice. The cover has one atom in each repeat of the bare film, or 5.6 per nm². It's perfectly ordered, so it changes the bands but scatters nothing. Its atoms lie 4.5 Å apart, in rows that are 3.9 Å apart and run at 0° to [1-1-1] and 60° to [1-10]. PBEsol+SOC has spin–orbit coupling. Sizes are nominal. The ballistic conductance counts the open channels at 300 K, and isn't a resistivity. It hasn't been checked against measurements."}], "members": [{"member": "Cl", "r²SCAN": -1.0, "PBEsol": -5.0, "RPBE": -6.0, "PBEsol+SOC": -9.0}, {"member": "F", "note": "It has moments in r²SCAN, unlike the bulk in these runs. r²SCAN tends to overestimate a metal's moments, so they may be too large or spurious. The methods differ by over half on the largest moment, which is part of their spread.", "r²SCAN": -11.0, "PBEsol": -7.0, "RPBE": -6.0, "PBEsol+SOC": -13.0}, {"member": "H", "r²SCAN": -15.0, "PBEsol": -7.0, "RPBE": -9.0, "PBEsol+SOC": -6.0}, {"member": "N", "r²SCAN": 4.0, "PBEsol": 4.0, "RPBE": 4.0, "PBEsol+SOC": 2.0}, {"member": "O", "r²SCAN": -21.0, "PBEsol": -16.0, "RPBE": -15.0, "PBEsol+SOC": -20.0}], "agreement": {"margin": 3.0, "all methods": {"on_each_member's_sign": {"agree": 3, "disagree": 0, "too_close_to_tell": 2}, "on_each_pair's_order": {"agree": 7, "disagree": 1, "too_close_to_tell": 2}}, "PBEsol against r²SCAN": {"on_each_member's_sign": {"agree": 4, "disagree": 0, "too_close_to_tell": 1}, "on_each_pair's_order": {"agree": 7, "disagree": 0, "too_close_to_tell": 3}, "mean_difference": 2.6, "mean_absolute_difference_as_percent_of_the_mean_size": 40.4, "mean_absolute_difference_in_changes_between_members_as_percent_of_their_mean_size": 45.3}, "RPBE against r²SCAN": {"on_each_member's_sign": {"agree": 4, "disagree": 0, "too_close_to_tell": 1}, "on_each_pair's_order": {"agree": 7, "disagree": 0, "too_close_to_tell": 3}, "mean_difference": 2.4, "mean_absolute_difference_as_percent_of_the_mean_size": 42.3, "mean_absolute_difference_in_changes_between_members_as_percent_of_their_mean_size": 43.8}, "PBEsol+SOC against r²SCAN": {"on_each_member's_sign": {"agree": 3, "disagree": 0, "too_close_to_tell": 2}, "on_each_pair's_order": {"agree": 8, "disagree": 1, "too_close_to_tell": 1}, "mean_difference": -0.4, "mean_absolute_difference_as_percent_of_the_mean_size": 42.3, "mean_absolute_difference_in_changes_between_members_as_percent_of_their_mean_size": 57.8}}}]}